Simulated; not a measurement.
{"formula": "BaNi2S4", "space_group": "P2_1/m", "property": "Seebeck coefficient against doping and temperature", "of": {"carriers": "electrons"}, "method": {"name": "Boltzmann equation at a constant relaxation time, on HSE06's bands with spin–orbit coupling", "program": "The DFT code and BoltzTraP2 26.3.1", "known_error": "In our tests on 16 doped crystals with gaps under 1 eV in r²SCAN, it missed 66 measured coefficients by 20 μV/K in the median, and nine in ten by under 70. Our tests had bands that were fitted to HSE06's levels at fewer k-points."}, "notes": ["Each mass is that of one parabolic band with as many electrons and the same conductivity or Seebeck coefficient.", "The values without an axis are for grains of all orientations side by side. In so low a symmetry the axes are the conductivity's principal ones, which are found anew at each doping and temperature.", "While one sign of carrier conducts, the coefficient depends on how the relaxation time changes with energy, and not on its length. The second set of values has scattering in proportion to the density of states, which in doped crystals missed measurements by more, nearly always falling short, and sometimes had the wrong sign.", "The highest power factor is sought among the dopings of 10¹⁷ to 10²¹ per cm³ that give the coefficient the carriers' own sign, and leave the Fermi level within 0.5 eV of the gap.", "Doping only moves the Fermi level in the static crystal's bands, which is crude at 10²¹ per cm³. Phonon drag and polarons are left out, and whether the crystal can be so doped or so heated isn't calculated."], "values": {"net_doping_per_cm3": [1e+18, 1e+19, 1e+20, 1e+21], "seebeck_coefficient_microvolt_per_K": {"300 K": [-560, -363, -175, -51], "600 K": [-648, -450, -256, -91], "900 K": [-697, -499, -303, -122]}, "seebeck_coefficient_with_scattering_by_density_of_states_microvolt_per_K": {"300 K": [-521, -324, -139, -28], "600 K": [-601, -404, -210, -52], "900 K": [-648, -450, -254, -77]}, "seebeck_coefficient_by_axis_microvolt_per_K": {"best conducting": {"300 K": [-562, -364, -175, -50], "600 K": [-646, -448, -254, -91], "900 K": [-694, -496, -300, -119]}, "second": {"300 K": [-570, -373, -189, -53], "600 K": [-664, -466, -271, -90], "900 K": [-705, -507, -309, -114]}, "third": {"300 K": [-545, -347, -157, -54], "600 K": [-632, -434, -242, -97], "900 K": [-697, -499, -305, -146]}}, "conductivity_over_relaxation_time_1e18_per_ohm_m_s": {"300 K": [0.023, 0.23, 2.2, 18], "600 K": [0.02, 0.2, 2.0, 17], "900 K": [0.018, 0.18, 1.8, 16]}, "conductivity_over_relaxation_time_by_axis_1e18_per_ohm_m_s": {"best conducting": {"300 K": [0.039, 0.39, 3.8, 31], "600 K": [0.035, 0.35, 3.5, 29], "900 K": [0.031, 0.31, 3.1, 27]}, "second": {"300 K": [0.015, 0.15, 1.5, 16], "600 K": [0.015, 0.15, 1.5, 15], "900 K": [0.015, 0.15, 1.5, 13]}, "third": {"300 K": [0.013, 0.13, 1.2, 8.0], "600 K": [0.011, 0.11, 1.0, 7.7], "900 K": [0.0091, 0.091, 0.89, 7.6]}}, "undoped_seebeck_coefficient_microvolt_per_K": {"900 K": -305}, "undoped_seebeck_coefficient_with_scattering_by_density_of_states_microvolt_per_K": {"900 K": -664}, "undoped_seebeck_coefficient_by_axis_microvolt_per_K": {"best conducting": {"900 K": -452}, "second": {"900 K": -395}, "third": {"900 K": 139}}, "undoped_conductivity_over_relaxation_time_1e18_per_ohm_m_s": {"900 K": 5.2e-05}, "undoped_conductivity_over_relaxation_time_by_axis_1e18_per_ohm_m_s": {"best conducting": {"900 K": 8.2e-05}, "second": {"900 K": 4e-05}, "third": {"900 K": 3.5e-05}}, "undoped_carriers_of_each_sign_per_cm3": {"900 K": 1800000000000000.0}, "fermi_level_above_the_conduction_band_bottom_eV": {"300 K": [-0.11, -0.04, 0.03, 0.19], "600 K": [-0.27, -0.15, -0.02, 0.18], "900 K": [-0.45, -0.27, -0.09, 0.16]}, "conductivity_mass_in_electron_masses": {"300 K": [1.2, 1.2, 1.3, 1.5], "600 K": [1.4, 1.4, 1.4, 1.6], "900 K": [1.5, 1.5, 1.6, 1.8]}, "seebeck_mass_in_electron_masses": {"300 K": [1.7, 1.7, 1.7, 1.7], "600 K": [1.7, 1.7, 1.7, 1.6], "900 K": [1.6, 1.6, 1.6, 1.5]}, "highest_power_factor_over_relaxation_time_1e10_W_per_m_K2_s": {"300 K": 6.8, "600 K": 17, "900 K": 25}, "doping_at_that_power_factor_per_cm3": {"300 K": 2e+20, "600 K": 4e+20, "900 K": 6e+20}, "seebeck_coefficient_at_that_power_factor_microvolt_per_K": {"300 K": -144, "600 K": -150, "900 K": -164}, "gap_of_these_bands_eV": 1.95}, "structure": {"cell": {"a": 6.495, "b": 6.515, "c": 7.145, "beta": 109.43}, "sites": [["Ba", "2e", 0.2825, 0.25, 0.4927], ["Ni", "2a", 0, 0, 0], ["Ni", "2e", 0.5125, 0.25, 0.0079], ["S", "2e", 0.0254, 0.25, 0.8004], ["S", "2e", 0.7909, 0.25, 0.5134], ["S", "4f", 0.3595, 0.0034, 0.1237]], "relaxed_in": "r²SCAN", "starting_structure": "a guess, made by putting other elements into another crystal's structure, and relaxing or resizing it with learned potentials"}, "ground_state": {"method": "r²SCAN", "program": "dft", "energy_above_hull_meV_per_atom": 33, "magnetic_order": "none"}, "notes_on_the_results": {"notes": ["HSE06's levels were calculated at every k-point. A rough fit to them, from r²SCAN's bands, served only to choose the first of those k-points.", "The bands have a gap of 1.95 eV, against a gap of 0.78 eV in r²SCAN with spin–orbit coupling.", "Within 0.3 eV of their bottom, the conduction bands have minima at a point near k = (0.42, 0, −0.35) (2 valleys). Here k is in the reciprocal axes of the conventional cell. Valleys with a barrier of under 15 meV between them count as one. Where two bands cross, the interpolation can make the crossing look like a valley.", "The sums count the calculated bands' states within 1.2 eV of the band edges, with BoltzTraP2's limit on the Fermi function's argument (fd._FD_XMAX) set to 60. For the second set, our script finds the mean squared velocity at each energy in bins of 0.005 meV, on up to eight randomly shifted k-meshes.", "BoltzTraP2 interpolated the bands from 237 k-points that symmetry leaves distinct, and misses further points near the edges by about 1 meV. As a check, the sums were repeated with those further points in the interpolation, with other random shifts. That changes the given tables of Seebeck coefficients and conductivities by 1% or less, with a coefficient's size taken as at least 86 μV/K and at most 500.", "The undoped values hang on the gap, and the coefficient above all on the assumption that electrons and holes have the same relaxation time. At 900 K they hold only for a perfect crystal, since a real one's defects can outnumber so few carriers. At 300 and 600 K so few carriers cross the gap that they aren't given.", "The remaining notes are on the crystal's structure and ground state.", "At its size, the gap in r²SCAN is typically 20 to 40% too narrow, by our tests, and can be under half the real one."]}, "run_times": {"this_property": ["r²SCAN+SOC single point with band energies, 7 runs (14 atoms, 72 k-points): from 10 s (bands at 5 k-points) to 81 s (bands at 86 k-points) on 16 vCPUs, summing to 4.2 min.", "Gaussian-process model of a hybrid's correction to the bands, 5 runs: 1 to 4 s each on 4 vCPUs (AMD EPYC), summing to 12 s.", "HSE06+SOC single point with band energies, 5 runs (14 atoms, 20 k-points, light settings): from 2.2 min to 4.2 min (both of those: bands at 9 k-points) on 16 vCPUs (Intel Xeon), summing to 17 min.", "HSE06+SOC single point with band energies, 5 runs (14 atoms, 20 k-points, light settings): from 6.3 min (bands at 30 k-points) to 20 min (bands at 63 k-points) on 16 vCPUs (Intel Xeon), summing to 78 min.", "BoltzTraP2, band interpolation and Boltzmann transport, 2 runs (14 atoms, 13 bands): 16 s (237 irreducible k-points) and 16 s (277 irreducible k-points) on 4 vCPUs (AMD EPYC).", "BoltzTraP2, band interpolation and search for valleys (14 atoms, 13 bands, 237 irreducible k-points): 3 s on 4 vCPUs (AMD EPYC).", "Together these used 27 vCPU-hours."]}}